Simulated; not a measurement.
{"property": "how strain changes a point defect's energies", "host": "monoclinic HfO2", "formula": "HfO2", "defect": "an interstitial Li", "symbol": "Li_i", "method": "Plane-wave PAW DFT, in a supercell of 144 sites with one k-point away from Γ, Gaussian smearing of 0.01 eV and no symmetry, at 0 K and without vibrations, dispersion or spin–orbit coupling. Each charge starts from its own lowest site, structure and spin, which a search of many sites, rebonded shapes and random moves had found in r²SCAN and HSE06, without strain and with an older build. HSE06 relaxed the atoms to 0.005 eV/Å without strain, and to 0.01 at each strain of the series. DD-r²SCAN and r²SCAN each moved the atoms again, without strain. Each method has its own lattice and elastic constants, and its cutoff's middle is 510 eV in HSE06, 570 eV in DD-r²SCAN and 570 eV in r²SCAN. DD-r²SCAN is a dielectric-dependent global hybrid on r²SCAN, whose 22.0% of exact exchange is the inverse of r²SCAN's optical permittivity. Each relaxed cell was searched for lower electronic states. A strained one starts from the unstrained structure and magnetic order, so another form may come lower under strain. Dipoles come from the stress less the perfect supercell's, averaged over the defect's own symmetry. Charged formation energies have Kumagai and Oba's correction, with r²SCAN's static permittivity and its slope in the strain. Their dipoles take the band edge's own slope, in place of the program's estimated offset.", "known_error": "Against measurements, and as a share of their mean size, HSE06 missed the volumes of 12 dopants in Si, Ge, GaAs and diamond by 20% on average, the pressure shifts of 16 levels in Si, Ge, GaAs and InP by 19%, and the traceless dipoles of 6 defects in Si and diamond by 26%, with every clear sign right. Most of those levels' shifts are largely the band's own. No other host was checked, and so no oxide or nitride.", "definitions": "Strain and stress are positive in tension. The conventional cell's a lies along x and its b in the plane of x and y, and tensors are listed as xx, yy, zz, yz, xz and xy. The elastic dipole is minus the formation energy's slope in the strain, with the atoms' chemical potentials fixed. The relaxation volume is that energy's slope in the pressure, where 1 Å³ is 6.24 meV/GPa. It's the crystal's change of volume at a fixed number of sites. An atom's listed neighbours are only its nearest, and may leave out bonds that are over about a tenth longer. A charged defect's values depend on where its electrons go, and have the Fermi level tied to the valence band's top unless they name the conduction band. Where a strain splits either edge, dipoles and slopes take its mean, while the series takes the highest valence state and the lowest conduction one. Under biaxial strain the crystal is a film on the named plane with a free face, and under uniaxial stress a bar along the named direction with free sides, both by linear elasticity. The values hold only for the printed form and its copies under the host's symmetry. Any form on an unlike site or along an unlike bond wasn't strained, though it can lie close in energy and have slopes of the other sign.", "notes": ["By the search it can also take the charge -1, at which it wasn't strained."], "host_crystal": {"space_group": "P2_1/c", "a_b_c_Å": {"HSE06": [5.127, 5.174, 5.302], "DD-r²SCAN": [5.102, 5.164, 5.274], "r²SCAN": [5.113, 5.182, 5.295]}, "β_in_HSE06_degrees": 99.6, "volume_per_atom_Å3": {"HSE06": 11.56, "DD-r²SCAN": 11.42, "r²SCAN": 11.53}, "bulk_modulus_GPa": {"HSE06": 209, "DD-r²SCAN": 202, "r²SCAN": 195}, "elastic_constants_in_HSE06_GPa": {"C11": 358, "C12": 180, "C13": 107, "C15": 45, "C22": 421, "C23": 174, "C25": -9, "C33": 305, "C35": 2, "C44": 97, "C46": -11, "C55": 101, "C66": 141}, "band_gap_eV": {"HSE06": 5.72, "DD-r²SCAN": 6.59, "r²SCAN": 4.59}, "gap_under_pressure_meV_per_GPa": {"HSE06": 0.4, "DD-r²SCAN": 7.8, "r²SCAN": 5.4}, "dipole_to_add_per_unit_charge_for_the_conduction_band_in_HSE06_eV": [0.9, 1.7, -2.1, 0.0, -2.7, 0.0]}, "states": [{"charge": 1, "net_spin_μB": 0, "structure_in_HSE06": {"point_group_within_0.1_Å": "1", "in_words": "One Li lies between the sites, with 2 O at 1.79 to 1.86 Å, 1 O at 2.06 Å, 1 Hf at 2.43 Å and 1 Hf at 2.60 Å.", "nearest_atoms_Å": ["Li 0.00 0.00 0.00", "O -0.95 1.43 0.53", "O -0.40 -1.07 1.47", "O 1.79 0.93 -0.40", "Hf 1.34 -0.53 -1.96", "Hf -2.25 -0.05 1.30"]}, "Bader_charges_and_volumes_in_HSE06": "Li +0.87 e and 2.6 Å³; the perfect host's Hf +2.77 e and 9.8 Å³; the perfect host's O -1.39 e and 12.5 Å³", "elastic_dipole_eV": {"HSE06": [0.8, 4.3, 3.9, 1.2, -3.6, -3.1], "DD-r²SCAN": [0.3, 4.5, 2.8, 1.2, -3.8, -3.2], "r²SCAN": [0.5, 4.5, 3.0, 1.1, -3.6, -3.1]}, "relaxation_volume_Å3": {"HSE06": 2.6, "DD-r²SCAN": 2.2, "r²SCAN": 2.4}, "relaxation_volume_with_the_Fermi_level_at_the_conduction_band_Å3": {"HSE06": 2.6, "DD-r²SCAN": 3.4, "r²SCAN": 3.3}, "slopes_of_the_formation_energy": {"meV_per_%_of_biaxial_strain": {"(0 0 1)": {"HSE06": -27, "DD-r²SCAN": -31, "r²SCAN": -33}}, "meV_per_%_of_strain_under_uniaxial_stress": {"[1 0 0]": {"HSE06": -4, "DD-r²SCAN": -2, "r²SCAN": -3}}}}], "agreement_of_the_methods": "Each of the defect's volumes and slopes has 3 methods. Of the 3 that aren't close to zero, they agree on every sign, and their range is a median 16% of the largest size.", "series_in_HSE06": {"hydrostatic_pressure": {"volume_change_%": [-1.5, 0.0, 1.5], "pressure_GPa": [3.05, 0.0, -3.16], "band_gap_eV": [5.732, 5.718, 5.723], "charge_+1": {"change_in_formation_energy_meV": [41, 0, -58], "the_same_at_the_conduction_band_meV": [54, 0, -54], "mean_distance_from_Li_to_its_2_nearest_O_Å": [1.822, 1.825, 1.822]}}, "biaxial_strain_on_(0 0 1)": {"strain_%": [-2.0, -1.0, 0.0, 1.0, 2.0], "stress_GPa": [-8.91, -4.41, 0.0, 4.24, 8.28], "volume_change_per_unit_strain": 1.08, "band_gap_eV": [5.882, 5.782, 5.718, 5.67, 5.63], "rise_of_the_valence_top_beyond_its_mean_slope_meV": [-37, -8, 0, -7, -28], "charge_+1": {"change_in_formation_energy_meV": [19, 21, 0, -35, -82], "the_same_at_the_conduction_band_meV": [183, 84, 0, -83, -171], "mean_distance_from_Li_to_its_2_nearest_O_Å": [1.801, 1.816, 1.825, 1.827, 1.823]}}, "uniaxial_stress_along_[1 0 0]": {"strain_%": [-1.0, 0.0, 1.0], "stress_GPa": [-2.48, 0.0, 2.59], "volume_change_per_unit_strain": 0.49, "band_gap_eV": [5.737, 5.718, 5.7], "charge_+1": {"change_in_formation_energy_meV": [2, 0, -5], "the_same_at_the_conduction_band_meV": [21, 0, -24], "mean_distance_from_Li_to_its_2_nearest_O_Å": [1.822, 1.825, 1.83]}}}, "run_times": ["HSE06 relaxation and search for lower states of the perfect supercell, in the DFT code (144 atoms): 42 s on one H200.", "HSE06 relaxation and search for lower states, in the DFT code (145 atoms): 57 s on one H200.", "HSE06 relaxations and searches for lower states under strain of the perfect supercell, in the DFT code, 2 runs (144 atoms): 76 to 92 s each on one H200.", "HSE06 relaxations and searches for lower states under strain of the perfect supercell, in the DFT code (144 atoms): 138 s on one H100.", "HSE06 relaxations and searches for lower states under strain, in the DFT code (145 atoms): 264 s on one H200.", "DD-r²SCAN relaxation and search for lower states of the perfect supercell, in the DFT code (144 atoms): 56 s on one H200.", "DD-r²SCAN relaxation and search for lower states, in the DFT code (145 atoms): 62 s on one H100.", "r²SCAN relaxation and search for lower states of the perfect supercell, in the DFT code (144 atoms): 178 s on 16 vCPUs (AMD EPYC).", "r²SCAN relaxation and search for lower states, in the DFT code (145 atoms): 235 s on 16 vCPUs (AMD EPYC)."]}